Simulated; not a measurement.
{"material": "Fm-3m K₂Se(110) on Pnnm InS(100)", "family": "junctions of semiconductors and insulators", "design": {"substrate": "InS", "film": "K2Se", "fit": 1}, "method": "One abrupt interface between two stoichiometric slabs in vacuum, at 0 K, with the film strained to the substrate. Indices are on the axes of each space group's standard setting. Each crystal was relaxed beforehand in r²SCAN+rVV10 in VASP. The learned potential PET-MAD ranked its faces and endings, and with D3 chose the arrangement, and but for magnetic metals and some other magnets set the film's thinning and inner displacements and each slab's far face, which DFT holds as they are. r²SCAN+rVV10 in our DFT code (PAW, 480 eV, dipole correction) relaxed up to 6 Å on each side of the interface, and the same atoms of each slab alone, for up to three pairs of endings. The values are those of the pair with the highest work of separation less the cost of its two cuts, which is the potential's less what the bare slabs gain in DFT. Band edges are those of the unstrained bulk crystals in HSE06, plus any spin–orbit shift from r²SCAN in VASP, lined up by the atoms' potentials in each slab's middle, and followed to the interface along any field there.", "check_against_measurements": {"summary": "The valence offsets were compared with published measurements on 103 pairs, whatever face was measured, and the conduction offsets on 40, many of them derived from measured gaps. They were 0.91 and 0.93 eV off (root mean square). Half of the valence offsets were within 0.38 eV, but 19 missed by over 1 eV, and the worst by 3.9 eV. Sorted afterwards, those with a face that is said to be made neutral by a partly filled plane, or with a warning of a field, did no better than predicting no change, and those with a gap of over 6 eV were about 1.2 eV off. The work and the dipole are unchecked. About a fifth of the library was added after this comparison: most of its magnets, ordered alloys and semimetals, every crystal of over 24 atoms, and those with Pr, Nd or a noble gas.", "properties": {"valence offset": {"bar": "missed, with a mean error in a change of 0.92 eV, against a bar of 0.35 and 1.76 for predicting no change", "least_change_taken_as_resolved": "0.95 eV"}, "conduction offset": {"bar": "missed, with a mean error in a change of 0.70 eV, against a bar of 0.35 and 1.42 for predicting no change", "least_change_taken_as_resolved": "0.95 eV"}}}, "known_limit": "Our DFT code often warns that a k-mesh, which is shifted off Γ, lacks the crystal's symmetry. For 107 bulk crystals with that warning, the HSE06 gaps were within 0.1 eV of VASP's. Its effect on the slabs is untested.", "warnings": ["Nothing tests how far the two crystals would react in time, or whether this interface could be grown. Other faces, endings or oxygen contents can give very different values."], "caution": "Some of these results are doubtful; see the notes after them.", "substrate": {"formula": "InS", "space_group": "Pnnm", "lattice_lengths_A": [4.488, 10.7, 3.954], "face": "(100)", "cells_in_the_ending": 1, "outer_planes_before_relaxing": "S, In at 1.6 Å, S at 2.2 Å, In at 2.7 Å (the cut goes through a plane of S₂, and leaves it partly filled, with S)", "on_the_relaxed_bare_face": "each element's outermost atom lies at a depth of 0.0 Å for S and 1.3 Å for In", "hse06_gap_eV": 1.89, "r2scan_rvv10_gap_without_spin_orbit_coupling_eV": 1.48, "spin_orbit_coupling_included": true, "bare_ionisation_energy_eV": 7.29, "bare_electron_affinity_eV": 5.4}, "film": {"formula": "K2Se", "space_group": "Fm-3m", "lattice_lengths_A": [7.636, 7.636, 7.636], "face": "(110)", "cells_in_the_ending": 1, "outer_planes_before_relaxing": "K₂Se, K₂Se at 2.7 Å", "on_the_relaxed_bare_face": "each element's outermost atom lies at a depth of 0.0 Å for K and 0.2 Å for Se", "note": "The lattice lengths are the unstrained crystal's, and the bare levels the strained film's.", "hse06_gap_eV": 2.96, "r2scan_rvv10_gap_without_spin_orbit_coupling_eV": 2.48, "spin_orbit_coupling_included": true, "bare_ionisation_energy_eV": 4.45, "bare_electron_affinity_eV": 1.49}, "fit": "2 cells of K₂Se(110) on 2 of InS(100), with [001] along [001], in 84.6 Å² and 122 atoms; the film is strained by +3.6% and −0.9% in the plane and −0.9% along its normal", "values": {"valence_offset_eV": 0.36, "conduction_offset_eV": 1.43, "work_of_separation_J_per_m2": 0.39, "shortest_distance_across_A": 2.24, "interface_dipole_eV": -2.48, "alignment": "staggered (type II), with the lower conduction edge in InS and the higher valence edge in K₂Se"}, "standard_errors": {}, "definitions": {"valence_offset_eV": "The film's valence edge less the substrate's.", "conduction_offset_eV": "The film's conduction edge less the substrate's.", "work_of_separation_J_per_m2": "The energy to part the interface into two relaxed slabs, with the film still strained.", "shortest_distance_across_A": "The shortest distance between an atom of the substrate and one of the film.", "interface_dipole_eV": "How far joining raises the film's levels against the substrate's, from where a common vacuum level puts them."}, "search": ["the learned potential PET-MAD, with D3's dispersion, relaxed 32 placings, and has a work of separation of 0.40 J/m² for this one", "InS ends, before relaxing and in one cell of its face, in S, In at 1.6 Å, S at 2.2 Å, In at 2.7 Å (the cut goes through a plane of S₂, and leaves it partly filled, with S)", "K₂Se ends, before relaxing and in one cell of its face, in K₂Se, K₂Se at 2.7 Å"], "other_endings": [], "bonding": "shortest distance across 2.24 Å (Se–S, the film's atom first); contacts within 1.17 times their covalent radii and 0.7 Å of both atoms' shortest: Se–S 1.2 per nm² at 2.24 Å, K–S 4.7 per nm² at 3.30–3.44 Å, K–In 3.5 per nm² at 3.67–3.81 Å", "structure": {"cell_A": [[7.909, 0.0, 0.0], [0.0, 10.7, 0.0], [0.0, 0.0, 56.0]], "symbols": "S In S In In S S In In S S In In S S In In S S In In S S In In S S In In S S In In S S In In S In S S In S In In S S In In S S In In S S In In S S In In S S In In S S In In S S In In S S In In S In S K K Se K K Se K K Se K K Se K K Se K K Se K K Se K K Se K K Se K K Se K K Se K K Se K K Se K K Se", "substrate_atoms": 80, "positions_from_the_learned_potential_A": [[0.0, 6.6, 6.92], [1.98, 6.92, 8.25], [1.98, 9.19, 9.4], [1.97, 4.71, 10.11], [0.0, 9.35, 10.96], [7.9, 3.4, 11.12], [0.01, 6.92, 11.78], [7.91, 1.15, 12.25], [1.98, 6.64, 13.39], [1.98, 1.64, 13.82], [1.98, 9.06, 13.99], [1.98, 4.07, 14.46], [0.0, 9.42, 15.59], [0.0, 3.71, 16.06], [0.0, 6.99, 16.23], [0.0, 1.28, 16.71], [1.98, 6.62, 17.83], [1.98, 1.64, 18.3], [1.98, 9.06, 18.47], [1.98, 4.07, 18.95], [0.0, 9.42, 20.07], [0.0, 3.71, 20.55], [0.0, 6.99, 20.72], [0.0, 1.28, 21.19], [1.98, 6.62, 22.32], [1.98, 1.64, 22.79], [1.98, 9.06, 22.96], [1.98, 4.07, 23.44], [0.0, 9.42, 24.56], [0.01, 3.71, 25.05], [7.89, 7.0, 25.26], [0.01, 1.27, 25.73], [1.97, 6.52, 26.79], [2.03, 1.57, 27.29], [1.79, 8.73, 27.98], [1.98, 4.01, 28.01], [7.72, 8.73, 29.86], [0.01, 3.8, 29.58], [7.77, 1.13, 30.01], [2.07, 1.11, 31.69], [3.96, 6.6, 6.92], [5.94, 6.92, 8.25], [5.94, 9.19, 9.4], [5.93, 4.71, 10.11], [3.96, 9.35, 10.96], [3.95, 3.4, 11.12], [3.96, 6.92, 11.78], [3.95, 1.15, 12.25], [5.94, 6.64, 13.39], [5.93, 1.64, 13.82], [5.93, 9.06, 13.99], [5.93, 4.07, 14.46], [3.95, 9.42, 15.59], [3.95, 3.71, 16.06], [3.95, 6.99, 16.23], [3.95, 1.28, 16.71], [5.93, 6.62, 17.83], [5.93, 1.64, 18.3], [5.93, 9.06, 18.47], [5.93, 4.07, 18.95], [3.95, 9.42, 20.07], [3.95, 3.71, 20.55], [3.95, 6.99, 20.72], [3.95, 1.28, 21.19], [5.93, 6.62, 22.32], [5.93, 1.64, 22.79], [5.93, 9.06, 22.96], [5.93, 4.07, 23.44], [3.95, 9.42, 24.56], [3.95, 3.76, 25.03], [3.92, 7.0, 25.22], [3.97, 1.32, 25.62], [5.88, 6.58, 26.78], [5.91, 1.63, 27.29], [5.9, 8.86, 27.81], [5.96, 4.07, 27.99], [3.83, 9.83, 28.82], [3.98, 3.85, 29.62], [4.21, 1.44, 30.38], [6.02, 1.57, 32.02], [3.97, 4.55, 49.08], [0.35, 4.55, 49.08], [2.16, 7.23, 48.91], [0.18, 7.22, 46.38], [4.16, 1.87, 46.39], [6.12, 4.55, 46.53], [4.15, 4.55, 43.77], [0.19, 4.55, 43.77], [2.17, 1.87, 43.77], [0.19, 1.87, 41.09], [4.15, 7.22, 41.09], [6.13, 4.55, 41.09], [4.15, 4.55, 38.42], [0.19, 4.55, 38.42], [2.17, 1.87, 38.42], [7.9, 1.91, 35.86], [4.34, 1.9, 35.76], [6.13, 4.6, 35.71], [4.2, 4.74, 32.77], [0.17, 4.83, 32.62], [2.09, 2.32, 33.56], [3.97, 9.9, 49.08], [0.35, 9.9, 49.08], [2.16, 1.88, 48.91], [0.18, 1.87, 46.38], [4.16, 7.22, 46.39], [6.12, 9.9, 46.53], [4.15, 9.9, 43.77], [0.19, 9.9, 43.77], [2.17, 7.22, 43.77], [0.19, 7.22, 41.09], [4.15, 1.87, 41.09], [6.13, 9.9, 41.09], [4.15, 9.9, 38.42], [0.19, 9.9, 38.42], [2.17, 7.22, 38.42], [0.23, 7.17, 35.74], [4.15, 7.18, 35.77], [6.12, 9.85, 35.85], [4.13, 9.85, 33.19], [0.15, 9.83, 33.18], [2.22, 7.29, 33.18]], "relaxed_positions_A": [[0.0, 6.6, 6.92], [1.98, 6.92, 8.25], [1.98, 9.19, 9.4], [1.97, 4.71, 10.11], [0.0, 9.35, 10.96], [7.9, 3.4, 11.12], [0.01, 6.92, 11.78], [7.91, 1.15, 12.25], [1.98, 6.64, 13.39], [1.98, 1.64, 13.82], [1.98, 9.06, 13.99], [1.98, 4.07, 14.46], [0.0, 9.42, 15.59], [0.0, 3.71, 16.06], [0.0, 6.99, 16.23], [0.0, 1.28, 16.71], [1.98, 6.62, 17.83], [1.98, 1.64, 18.3], [1.98, 9.06, 18.47], [1.98, 4.07, 18.95], [0.0, 9.42, 20.07], [0.0, 3.71, 20.55], [0.0, 6.99, 20.72], [0.0, 1.28, 21.19], [1.98, 6.62, 22.32], [1.98, 1.64, 22.79], [1.98, 9.06, 22.96], [1.98, 4.07, 23.44], [0.0, 9.42, 24.56], [0.0, 3.69, 25.03], [7.9, 6.99, 25.22], [0.01, 1.25, 25.75], [1.98, 6.55, 26.78], [2.04, 1.63, 27.27], [1.83, 8.83, 27.8], [1.96, 4.06, 28.05], [7.78, 8.72, 29.72], [-0.0, 3.77, 29.59], [7.73, 1.1, 30.0], [2.0, 1.09, 31.66], [3.96, 6.6, 6.92], [5.94, 6.92, 8.25], [5.94, 9.19, 9.4], [5.93, 4.71, 10.11], [3.96, 9.35, 10.96], [3.95, 3.4, 11.12], [3.96, 6.92, 11.78], [3.95, 1.15, 12.25], [5.94, 6.64, 13.39], [5.93, 1.64, 13.82], [5.93, 9.06, 13.99], [5.93, 4.07, 14.46], [3.95, 9.42, 15.59], [3.95, 3.71, 16.06], [3.95, 6.99, 16.23], [3.95, 1.28, 16.71], [5.93, 6.62, 17.83], [5.93, 1.64, 18.3], [5.93, 9.06, 18.47], [5.93, 4.07, 18.95], [3.95, 9.42, 20.07], [3.95, 3.71, 20.55], [3.95, 6.99, 20.72], [3.95, 1.28, 21.19], [5.93, 6.62, 22.32], [5.93, 1.64, 22.79], [5.93, 9.06, 22.96], [5.93, 4.07, 23.44], [3.95, 9.42, 24.56], [3.96, 3.76, 25.01], [3.91, 6.98, 25.16], [3.97, 1.33, 25.6], [5.88, 6.6, 26.75], [5.9, 1.68, 27.26], [5.92, 8.93, 27.63], [5.96, 4.12, 28.03], [3.87, 9.93, 28.67], [3.97, 3.86, 29.62], [4.15, 1.44, 30.37], [6.0, 1.54, 31.95], [3.97, 4.54, 49.16], [0.36, 4.54, 49.17], [2.17, 7.21, 48.99], [0.18, 7.21, 46.46], [4.16, 1.86, 46.47], [6.12, 4.53, 46.61], [4.15, 4.53, 43.85], [0.2, 4.53, 43.85], [2.17, 1.86, 43.85], [0.2, 1.86, 41.17], [4.15, 7.21, 41.17], [6.13, 4.53, 41.17], [4.15, 4.53, 38.5], [0.2, 4.53, 38.5], [2.17, 1.86, 38.5], [7.92, 1.88, 35.93], [4.33, 1.88, 35.9], [6.13, 4.57, 35.73], [4.22, 4.71, 32.86], [0.18, 4.72, 32.74], [2.16, 2.19, 33.6], [3.97, 9.89, 49.16], [0.36, 9.89, 49.17], [2.17, 1.86, 48.99], [0.18, 1.86, 46.46], [4.16, 7.21, 46.47], [6.12, 9.88, 46.61], [4.15, 9.88, 43.85], [0.2, 9.88, 43.85], [2.17, 7.21, 43.85], [0.2, 7.21, 41.17], [4.15, 1.86, 41.17], [6.13, 9.88, 41.17], [4.15, 9.88, 38.5], [0.2, 9.88, 38.5], [2.17, 7.21, 38.5], [0.22, 7.15, 35.85], [4.15, 7.16, 35.87], [6.12, 9.84, 35.87], [4.09, 9.84, 33.24], [0.15, 9.78, 33.22], [2.19, 7.25, 33.29]], "largest_force_eV_per_A": 0.017}, "notes_on_the_results": {"warnings": ["InS's bare levels, and so the dipole, are those of its partly filled plane, and may be far from a real surface's. So may the line-up, where the crystals hardly bond."]}, "run_times": ["structure search with the learned potential PET-MAD and D3 (122 atoms): 271 s on 16 vCPUs (AMD EPYC).", "r²SCAN+rVV10 potentials and edges of a bulk crystal in our DFT code, 2 runs (3 to 8 atoms): 5 to 10 s each on 16 vCPUs (AMD EPYC, Intel Xeon).", "HSE06 band edges of a bulk crystal in our DFT code, 2 runs (3 to 8 atoms): 8 to 11 s each on 16 vCPUs (AMD EPYC).", "r²SCAN+rVV10 relaxation of a slab in our DFT code, 3 runs (42 to 122 atoms): 28 to 439 s each on 16 vCPUs (AMD EPYC, Intel Xeon).", "r²SCAN+rVV10 single point of a slab in our DFT code, 3 runs (42 to 122 atoms): 41 to 212 s each on 16 vCPUs (AMD EPYC, Intel Xeon)."]}